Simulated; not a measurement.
{"film": "amorphous In–Zn oxide (In:Zn = 1:5)", "defect": "one added O", "series": "Added O atoms in amorphous In–Zn oxide (In:Zn = 1:5), from site to site", "method": "Plane-wave PAW DFT in our DFT code, at the one k-point (¼, ¼, ¼) and at the film's own fixed lattice. r²SCAN found the structures, with the middle of a smooth cutoff at 330 eV in the searches and then at 540 eV. HSE06, DD-PBE0 and HISS are single points at those structures, at 510 eV. DD-PBE0 has 1/ε∞ = 0.253 of exact exchange, by the film's calculated ε∞, and HISS is a double range-separated hybrid. An even number of electrons was relaxed without spin, and then tested for a lower magnetic state in r²SCAN, but in the hybrids only at a peroxide's saddles with a narrow gap. \"HSE06, relaxed\" is no single point, but has each structure converged again in HSE06. At each charge DFT relaxed starting structures about the site. Where a first round of those gave a form of the wanted sort, with an even number of electrons, a learned potential proposed more. The lowest form of that sort was taken, which needn't be the lowest in the cell. Where hops were searched, it then settled, step by step, into any lower minimum that it reaches with its charge kept, either over less than 0.2 eV or, if that minimum is no hop away, by a way no higher than its lowest hop. The film wasn't annealed about it. At −2 the added O is an oxide ion like the rest, and is taken to be the one that is left over when all O are matched to the perfect film's sites by the least movement. At 0 two O are bonded, as a peroxide. The first starts lay within about 3.5 Å of the chosen O, and were followed wherever they relaxed to. The charge −1, which has one hole within 4.2 Å of the added O, was searched from their forms. A single hole counts as trapped if two atoms have at least 0.45 of its spin in r²SCAN, by Hirshfeld's moments. r²SCAN tends to spread a hole, and to distort the film too little about it. It may find none where a hybrid would, and the hybrids' single points may bind one too weakly. That, or a missed form, would make the correlation energy U too low. So a hole was also relaxed in HSE06 directly, with the metals pushed back from one O near the defect, and the spin set there. It began from r²SCAN's lowest minimum, or from the form with no hole, and r²SCAN's starts may include its result. In \"HSE06, relaxed\", levels and comparisons between sites take the lower of the two forms, unless that hole went over 4.2 Å away. Where it's over 0.1 eV the lower, those comparisons leave out the other methods' values that involve this charge, as a film's means always do. They leave out those values in every method where HSE06's hole didn't stay at the defect, and r²SCAN's lies over 0.2 eV above one that spread or went elsewhere. A hop moves the defect by over 1.5 Å, or changes which anions are bonded to each other. It keeps its charge all the way, and in r²SCAN has a barrier back of at least 0.15 eV. Ways on which the charge leaves for a band weren't aimed at, and don't count. An oxide ion often moves by pushing on the next, so any O within 3 Å of it may make that move. But where the spare's own place moves no more than 1.5 Å, it's called a rearrangement, and isn't ranked among the ion's hops. A peroxide's paths were searched without spin, so a lower one on which its two holes part would be missed. A hop's barrier is r²SCAN's highest saddle over the start, with no zero-point energy or correction for images. Where it has several, those within 0.1 eV of that one were tested too, and some lower ones, as where its prefactor is large. So was every saddle at which a peroxide's bond is over 1.6 Å long, or shared with a third O, as the hybrids raise those. Its rate adds the waiting time over any of them that lengthens the wait by a quarter or more in some method. An untested one may still be the slowest. A rate is along that one way, and counts no time in any minimum but the start. A hop's end may fall further. A single hop may be undone, so these aren't the activation energies of diffusion. Climbing-image nudged elastic bands (NEBs) ran towards the likeliest neighbouring minima. A saddle was sought at each hump, and any that converged was relaxed down both sides, until saddles, or NEBs with no hump, joined the two ends, or a few rounds had run. The lowest hops found are given, with each sort of end in turn. Rates are from harmonic transition-state theory with quantum modes and no thermal expansion, times Skodje and Truhlar's tunnelling factor for a parabolic barrier. A prefactor is one saddle's rate divided by exp(−barrier/kT), so it includes the zero-point energy, which the barrier leaves out. Every method's rate has r²SCAN's prefactor, in which any other mode within 15 cm⁻¹ of zero counts as 15. The modes are the whole cell's, at the lower cutoff. Structures and charges are r²SCAN's. A way that was still unjoined after a few rounds of NEBs was dropped, unless those put it under every joined hop, in which case more were run. In, Ga and Zn count as bonded to O, F or N within 2.65, 2.35 and 2.5 Å, and to Cl within 0.35 more. Two anions are bonded within 2.1 Å, or 2.3 with Cl. A metal's count of O leaves out an added O₂. Its bond to O is broken or made if it passes that length by 0.15 Å on both sides.", "film's_making": "The film is modelled by 6 cubic, periodic and stoichiometric cells of 150 atoms, with no surface and no hydrogen of their own. A learned potential cooled each from a melt, at 30 K/ps from 1,900 to 700 K, at no pressure. Most compositions were cooled more slowly, but those like this one then tend to crystallise. 2 more of this film's cells were dropped for beginning to crystallise. r²SCAN relaxed the cells to zero pressure, though a cube keeps a shear stress of about 1 GPa, and aged them: it put a vacancy (neutral, and +2) or a proton at each O, or a hydride beside each metal atom, relaxed, undid that and relaxed again, and kept any form that was over 0.04 eV lower with no O–O or metal–metal bond. A wider search can still find lower ones. A sputtered or ALD film isn't made so, and its structure may differ.", "known_errors": "At 14 sites of seven such defects in two compositions, r²SCAN's search was repeated with about twice the starts and paths. Two, of F and Cl in an O's place, found lower starts and hadn't ended. Of the others' 14 lowest barriers, eight stayed within 0.05 eV, and six fell, by 3 to 23%, so a lower hop is often missed. Converged again in cells four times as large, in r²SCAN at the lower cutoff, 13 barriers moved by 0.06 eV (root mean square; 4% of their mean), and one of them by about 20%. Another, which moves 26 atoms, didn't converge there. At the same structures, 94 r²SCAN barriers, none of them O₂'s, differed in VASP by 0.05 eV (root mean square; 4% of their mean), and the oxide ion's by 9%. Against the RPA at the same structures, 131 barriers of F, Cl, N₂ and the oxide ion differed by 8% in r²SCAN, 4% in HSE06, 5% in DD-PBE0 and 14% in HISS (root mean squares, over their mean of 1.3 eV). But 31 of a peroxide were on average 5% under the RPA's in r²SCAN, and 28% over it in HSE06, 33% in DD-PBE0 and 55% in HISS. These defects' prefactors weren't tested, and nor was the harmonic approximation.", "lab_check": "We know of no measured barrier or rate that is surely this defect's, so these values are unchecked.", "cell": {"atoms": "In12 Zn60 O78", "side_Å": 12.31, "film's_density_g/cm³": 5.92}, "site": "cell 1, site 141, an O that was chosen at random, apart from its cell's others", "charges": [{"charge": "−2", "start": {"it_is": "an oxide ion", "its_anions": [{"atom": "O", "its_metals_(and_how_many_O_each_has)": "Zn at 1.92 Å (4 O), Zn at 1.93 Å (4 O), In at 2.12 Å (6 O), Zn at 2.32 Å (5 O)", "Bader_charge_e": -1.29}]}, "other_charges'_lowest_forms,_with_electrons_at_the_conduction_edge": {"0": {"away_Å": 4.7, "over_this_start,_with_that_move_but_no_barrier_eV": {"r²SCAN": 1.63, "HSE06": 2.09, "DD-PBE0": 2.74, "HISS": 3.12, "HSE06, relaxed": 2.07}}, "−1": {"away_Å": 0.0, "over_this_start,_with_that_move_but_no_barrier_eV": {"r²SCAN": 0.65, "HSE06": 1.08, "DD-PBE0": 1.4, "HISS": 1.58, "HSE06, relaxed": 1.08}}}, "search": "22 relaxations at neighbouring places, 35 NEBs and 32 saddles, some of which may be the same", "hops": [{"hop": "the spare oxide ion moves on", "the_spare's_place_moves,_whichever_O_takes_it,_by_Å": 1.88, "saddles_on_the_way": 7, "film's_change": {"furthest_move": "O by 1.88 Å", "move_over_0.5_Å": "13 O, 9 Zn and 1 In", "bonds_broken": "3 In–O and 15 Zn–O", "bonds_made": "4 In–O and 16 Zn–O"}, "saddle": {"its_unstable_mode_moves_most": "O", "moving_O's_metals": "Zn at 1.87 Å (4 O), Zn at 1.88 Å (4 O), Zn at 1.94 Å (5 O)", "atoms_within_3.5_Å_of_the_moving_O_xyz": "O 0.00 0.00 0.00; Zn -1.45 0.85 0.83; Zn 0.15 -1.84 -0.32; Zn 0.70 0.83 -1.61; O 1.75 2.22 -0.59; O -1.51 1.37 -2.08; O -1.92 -2.11 -0.63; O 2.56 -0.14 -1.61; Zn 1.12 2.61 1.16; In -2.54 -0.47 -1.79; O -0.82 2.62 1.52; O -2.55 -0.31 2.00; O 0.46 -2.39 -2.18; O 1.25 -3.02 0.79", "imaginary_wavenumber_cm⁻¹": 25}, "end": {"it_is": "an oxide ion", "its_anions": [{"atom": "O", "its_metals_(and_how_many_O_each_has)": "Zn at 1.95 Å (4 O), Zn at 1.98 Å (4 O), Zn at 2.00 Å (5 O), Zn at 2.17 Å (5 O)", "Bader_charge_e": -1.3}]}, "end_over_the_start_eV": {"r²SCAN": 0.77, "HSE06": 0.81, "DD-PBE0": 0.81, "HISS": 0.85, "HSE06, relaxed": 0.81}, "barrier_eV": {"r²SCAN": 0.97, "HSE06": 0.95, "DD-PBE0": 0.95, "HISS": 0.99}, "barrier's_range_across_methods": {"eV": 0.03, "percent_of_their_mean": 3}, "zero-point_change_eV": 0.04, "other_saddles_that_slow_it": [{"over_r²SCAN's_highest_eV": {"r²SCAN": -0.01, "HSE06": -0.02, "DD-PBE0": -0.02, "HISS": -0.07}, "imaginary_wavenumber_cm⁻¹": 59, "zero-point_change_eV": 0.05, "prefactor_THz": {"100 °C": 0.52, "250 °C": 0.64, "400 °C": 0.7}}], "rates": {"100 °C": {"prefactor_THz": 1.3, "log10_of_the_rate_per_second": {"r²SCAN": -1.5, "HSE06": -1.1, "DD-PBE0": -1.1, "HISS": -1.3}, "range_in_decades": 0.4}, "250 °C": {"prefactor_THz": 1.6, "log10_of_the_rate_per_second": {"r²SCAN": 2.4, "HSE06": 2.6, "DD-PBE0": 2.6, "HISS": 2.5}, "range_in_decades": 0.3}, "400 °C": {"prefactor_THz": 1.7, "log10_of_the_rate_per_second": {"r²SCAN": 4.5, "HSE06": 4.7, "DD-PBE0": 4.7, "HISS": 4.6}, "range_in_decades": 0.2}}, "notes": ["At the saddle, a run in relaxed HSE06 failed.", "Its rates count the other saddle given too, while the barrier and the prefactor beside them are those of r²SCAN's highest alone. A height over it is from single points at both saddles, as the search left them, with spin tested only at a narrow gap.", "Much of the cell rearranges on the way, so its barrier and prefactor may depend strongly on the cell's size."]}, {"hop": "the spare oxide ion moves on", "the_spare's_place_moves,_whichever_O_takes_it,_by_Å": 4.52, "saddles_on_the_way": 4, "film's_change": {"furthest_move": "Zn by 2.01 Å", "move_over_0.5_Å": "14 Zn, 13 O and 3 In", "bonds_broken": "4 In–O and 18 Zn–O", "bonds_made": "5 In–O and 18 Zn–O"}, "saddle": {"its_unstable_mode_moves_most": "O", "moving_O's_metals": "Zn at 2.04 Å (5 O), In at 2.13 Å (4 O), Zn at 2.32 Å (5 O), Zn at 2.33 Å (4 O), In at 2.65 Å (5 O)", "atoms_within_3.5_Å_of_the_moving_O_xyz": "O 0.00 0.00 0.00; Zn -0.11 0.30 -2.02; In -1.13 -1.80 0.05; Zn 2.23 -0.50 0.38; Zn 0.29 2.30 -0.23; Zn -0.13 -0.46 2.57; O -1.25 1.89 -1.35; In -2.41 1.07 0.21; O 2.07 -0.65 -1.61; O -1.70 0.63 2.13; O 1.60 -1.12 2.27; O -2.90 -0.85 -0.47; O -0.49 -3.13 -1.32", "imaginary_wavenumber_cm⁻¹": 55}, "end": {"it_is": "an oxide ion", "its_anions": [{"atom": "O", "its_metals_(and_how_many_O_each_has)": "Zn at 2.04 Å (4 O), Zn at 2.06 Å (5 O), In at 2.16 Å (5 O), Zn at 2.21 Å (5 O)", "Bader_charge_e": -1.28}]}, "end_over_the_start_eV": {"r²SCAN": 0.56, "HSE06": 0.72, "DD-PBE0": 0.73, "HISS": 0.98}, "barrier_eV": {"r²SCAN": 1.14, "HSE06": 1.15, "DD-PBE0": 1.16, "HISS": 1.32, "HSE06, relaxed": 1.15}, "barrier's_range_across_methods": {"eV": 0.17, "percent_of_their_mean": 15}, "zero-point_change_eV": 0.0, "other_saddles_that_slow_it": [{"over_r²SCAN's_highest_eV": {"r²SCAN": -0.09, "HSE06": -0.07, "DD-PBE0": -0.07, "HISS": -0.07}, "imaginary_wavenumber_cm⁻¹": 58, "zero-point_change_eV": 0.0, "prefactor_THz": {"100 °C": 0.79, "250 °C": 0.77, "400 °C": 0.77}}], "rates": {"100 °C": {"prefactor_THz": 7.5, "log10_of_the_rate_per_second": {"r²SCAN": -2.7, "HSE06": -3.0, "DD-PBE0": -3.1, "HISS": -5.2, "HSE06, relaxed": -2.9}, "range_in_decades": 2.5}, "250 °C": {"prefactor_THz": 7.5, "log10_of_the_rate_per_second": {"r²SCAN": 1.5, "HSE06": 1.3, "DD-PBE0": 1.2, "HISS": -0.3, "HSE06, relaxed": 1.4}, "range_in_decades": 1.8}, "400 °C": {"prefactor_THz": 7.5, "log10_of_the_rate_per_second": {"r²SCAN": 3.9, "HSE06": 3.7, "DD-PBE0": 3.6, "HISS": 2.5, "HSE06, relaxed": 3.7}, "range_in_decades": 1.4}}, "notes": ["At the end, relaxing in HSE06 led to another structure, with a move of 0.7 Å, so that has no value.", "Its rates count the other saddle given too, while the barrier and the prefactor beside them are those of r²SCAN's highest alone. A height over it is from single points at both saddles, as the search left them, with spin tested only at a narrow gap. Relaxed HSE06 takes HSE06's.", "Much of the cell rearranges on the way, so its barrier and prefactor may depend strongly on the cell's size."]}], "barriers_of_the_other_hops_that_were_found,_in_r²SCAN_at_the_lower_cutoff_eV": [1.45, 1.92, 2.03], "notes": ["In r²SCAN, another charge's lowest form lies under the top of every hop that was found, so it may sooner change its charge. Doing so in place may take more."]}, {"charge": "0", "start": {"it_is": "a peroxide ion", "bonds": ["O–O at 1.507 Å"], "its_anions": [{"atom": "O", "its_metals_(and_how_many_O_each_has)": "In at 2.19 Å (6 O), Zn at 2.32 Å (5 O)", "Bader_charge_e": -0.67}, {"atom": "O", "its_metals_(and_how_many_O_each_has)": "Zn at 1.99 Å (4 O), Zn at 2.02 Å (4 O), In at 2.34 Å (6 O)", "Bader_charge_e": -0.74}]}, "other_charges'_lowest_forms,_with_electrons_at_the_conduction_edge": {"−1": {"away_Å": 4.7, "over_this_start,_with_that_move_but_no_barrier_eV": {"r²SCAN": -0.98, "HSE06": -1.01, "DD-PBE0": -1.33, "HISS": -1.54, "HSE06, relaxed": -0.99}}, "−2": {"away_Å": 4.7, "over_this_start,_with_that_move_but_no_barrier_eV": {"r²SCAN": -1.63, "HSE06": -2.09, "DD-PBE0": -2.74, "HISS": -3.12, "HSE06, relaxed": -2.07}}}, "search": "36 relaxations at neighbouring places, 16 NEBs and 18 saddles, some of which may be the same", "hops": [{"hop": "the O–O bond passes to another pair of O", "saddles_on_the_way": 1, "film's_change": {"furthest_move": "O by 1.37 Å", "move_over_0.5_Å": "1 O", "bonds_broken": "1 Zn–O", "bonds_made": "1 In–O and 2 Zn–O"}, "saddle": {"its_unstable_mode_moves_most": "O", "bonds": ["O–O at 2.036 Å", "O–O at 1.994 Å"], "its_anions": [{"atom": "O", "its_metals_(and_how_many_O_each_has)": "Zn at 2.15 Å (5 O), In at 2.25 Å (5 O)", "Bader_charge_e": -0.65}, {"atom": "O", "its_metals_(and_how_many_O_each_has)": "Zn at 1.96 Å (4 O), Zn at 2.03 Å (4 O), In at 2.21 Å (5 O)", "Bader_charge_e": -1.03}, {"atom": "O", "its_metals_(and_how_many_O_each_has)": "Zn at 1.94 Å (4 O), Zn at 1.96 Å (4 O), In at 2.20 Å (5 O)", "Bader_charge_e": -1.02}], "moving_O's_metals": "Zn at 2.15 Å (5 O), In at 2.25 Å (5 O)", "atoms_within_3.5_Å_of_the_moving_O_xyz": "O 0.00 0.00 0.00; O 1.59 0.66 1.01; O -1.41 -0.64 -1.32; Zn -0.98 -1.19 1.50; In -1.12 1.92 0.33; Zn 0.01 -1.61 -2.28; O -2.32 0.57 1.45; Zn 2.91 -0.25 -0.13; O -0.36 2.19 2.37; Zn 1.21 0.99 2.89; O 0.42 -2.61 2.01; O 0.26 3.27 -0.50; O 2.71 1.38 -1.37; Zn 1.31 -3.07 0.33; In 2.18 2.62 0.20; O -1.99 -2.74 0.64; Zn -3.02 -1.64 -0.59", "imaginary_wavenumber_cm⁻¹": 332}, "end": {"it_is": "a peroxide ion", "bonds": ["O–O at 1.511 Å"], "its_anions": [{"atom": "O", "its_metals_(and_how_many_O_each_has)": "Zn at 2.06 Å (5 O), Zn at 2.12 Å (4 O), In at 2.27 Å (5 O)", "Bader_charge_e": -0.75}, {"atom": "O", "its_metals_(and_how_many_O_each_has)": "In at 2.21 Å (6 O), Zn at 2.34 Å (5 O), Zn at 2.37 Å (5 O)", "Bader_charge_e": -0.68}]}, "end_over_the_start_eV": {"r²SCAN": -0.11, "HSE06": -0.16, "DD-PBE0": -0.16, "HISS": -0.23}, "barrier_eV": {"r²SCAN": 0.59, "HSE06": 0.95, "DD-PBE0": 0.97, "HISS": 1.23, "HSE06, relaxed": 1.0}, "barrier's_range_across_methods": {"eV": 0.64, "percent_of_their_mean": 68}, "zero-point_change_eV": -0.02, "rates": {"100 °C": {"prefactor_THz": 2.5, "log10_of_the_rate_per_second": {"r²SCAN": 4.4, "HSE06": -0.4, "DD-PBE0": -0.7, "HISS": -4.2, "HSE06, relaxed": -1.1}, "range_in_decades": 8.7}, "250 °C": {"prefactor_THz": 2.2, "log10_of_the_rate_per_second": {"r²SCAN": 6.6, "HSE06": 3.2, "DD-PBE0": 3.0, "HISS": 0.5, "HSE06, relaxed": 2.7}, "range_in_decades": 6.2}, "400 °C": {"prefactor_THz": 2.1, "log10_of_the_rate_per_second": {"r²SCAN": 7.9, "HSE06": 5.2, "DD-PBE0": 5.1, "HISS": 3.1, "HSE06, relaxed": 4.9}, "range_in_decades": 4.8}}, "notes": ["At the end, relaxing in HSE06 led to another structure, with a move of 0.6 Å, so that has no value."]}], "barriers_of_the_other_hops_that_were_found,_in_r²SCAN_at_the_lower_cutoff_eV": [1.11, 1.2, 1.33, 1.37, 1.56, 2.08, 2.23], "notes": ["r²SCAN's search also met a minimum 0.22 eV under the start, with the defect 2.8 Å away and 4 of the atoms moved by over 0.5 Å.", "In r²SCAN, HSE06, DD-PBE0, HISS and relaxed HSE06, another charge's lowest form lies under the top of every hop that was found, so it may sooner change its charge in a film that has free electrons. Doing so in place may take more."]}], "note_on_the_runs": "A run of rough relaxations has up to four, with the time of all and the steps of the longest.", "run_times": ["rough r²SCAN relaxations of a search, in our DFT code, 15 runs (151 atoms): 201 to 879 s each on 4 vCPUs (AMD EPYC, AMD EPYC 9755, Intel Xeon).", "rough r²SCAN bands, with their saddles and descents, in our DFT code, 51 runs (151 atoms): 140 to 3,359 s each on 4 vCPUs (AMD EPYC, AMD EPYC 9755, Intel Xeon).", "r²SCAN saddle search and single point, in our DFT code, 3 runs (151 atoms): 148 to 313 s each on 8 vCPUs (AMD EPYC).", "single points in HSE06, DD-PBE0, HISS, with the search for lower states, in our DFT code, 6 runs (151 atoms): 34 to 43 s each on one H100.", "r²SCAN relaxation and single point, in our DFT code, 3 runs (151 atoms): 198 to 232 s each on 8 vCPUs (AMD EPYC 9755, Intel Xeon, Intel Xeon 6975P-C).", "HSE06 relaxation and single point, in our DFT code, 3 runs (151 atoms): 24 to 35 s each on one H100.", "the whole cell's rough r²SCAN force constants, by finite differences, in our DFT code, 7 runs (151 atoms): 132 to 193 s each on one H100.", "HSE06 saddle search and single point, in our DFT code, 2 runs (151 atoms): 31 to 32 s each on one H100.", "single points in r²SCAN, HSE06, DD-PBE0, HISS, with the search for lower states, in our DFT code, 4 runs (151 atoms): 36 to 40 s each on one H100."]}